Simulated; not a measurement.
{"material": "F-43m InP(110) on Pm-3m KTaO₃(110)", "family": "junctions of semiconductors and insulators", "design": {"substrate": "KTaO3", "film": "InP", "fit": 1}, "method": "One abrupt interface between two stoichiometric slabs in vacuum, at 0 K, with the film strained to the substrate. Indices are on the axes of each space group's standard setting. Each crystal was relaxed beforehand in r²SCAN+rVV10 in VASP. The learned potential PET-MAD ranked its faces and endings, and with D3 chose the arrangement, and but for magnetic metals and some other magnets set the film's thinning and inner displacements and each slab's far face, which DFT holds as they are. r²SCAN+rVV10 in our DFT code (PAW, 480 eV, dipole correction) relaxed up to 6 Å on each side of the interface, and the same atoms of each slab alone, for up to three pairs of endings. The values are those of the pair with the highest work of separation less the cost of its two cuts, which is the potential's less what the bare slabs gain in DFT. Band edges are those of the unstrained bulk crystals in HSE06, plus any spin–orbit shift from r²SCAN in VASP, lined up by the atoms' potentials in each slab's middle, and followed to the interface along any field there.", "check_against_measurements": {"summary": "The valence offsets were compared with published measurements on 103 pairs, whatever face was measured, and the conduction offsets on 40, many of them derived from measured gaps. They were 0.91 and 0.93 eV off (root mean square). Half of the valence offsets were within 0.38 eV, but 19 missed by over 1 eV, and the worst by 3.9 eV. Sorted afterwards, those with a face that is said to be made neutral by a partly filled plane, or with a warning of a field, did no better than predicting no change, and those with a gap of over 6 eV were about 1.2 eV off. The work and the dipole are unchecked. About a fifth of the library was added after this comparison: most of its magnets, ordered alloys and semimetals, every crystal of over 24 atoms, and those with Pr, Nd or a noble gas.", "properties": {"valence offset": {"bar": "missed, with a mean error in a change of 0.92 eV, against a bar of 0.35 and 1.76 for predicting no change", "least_change_taken_as_resolved": "0.95 eV"}, "conduction offset": {"bar": "missed, with a mean error in a change of 0.70 eV, against a bar of 0.35 and 1.42 for predicting no change", "least_change_taken_as_resolved": "0.95 eV"}}}, "known_limit": "Our DFT code often warns that a k-mesh, which is shifted off Γ, lacks the crystal's symmetry. For 107 bulk crystals with that warning, the HSE06 gaps were within 0.1 eV of VASP's. Its effect on the slabs is untested.", "warnings": ["Nothing tests how far the two crystals would react in time, or whether this interface could be grown. Other faces, endings or oxygen contents can give very different values."], "caution": "Some of these results are doubtful; see the notes after them.", "substrate": {"formula": "KTaO3", "space_group": "Pm-3m", "lattice_lengths_A": [3.982, 3.982, 3.982], "face": "(110)", "cells_in_the_ending": 1, "outer_planes_before_relaxing": "O, KTaO at 1.4 Å, O₂ at 2.8 Å (the cut goes through a plane of O₂, and leaves it partly filled, with O)", "on_the_relaxed_bare_face": "each element's outermost atom lies at a depth of 0.0 Å for O, 0.7 Å for K and 1.4 Å for Ta", "hse06_gap_eV": 3.43, "r2scan_rvv10_gap_without_spin_orbit_coupling_eV": 2.63, "spin_orbit_coupling_included": true, "bare_ionisation_energy_eV": 7.61, "bare_electron_affinity_eV": 4.18}, "film": {"formula": "InP", "space_group": "F-43m", "lattice_lengths_A": [5.886, 5.886, 5.886], "face": "(110)", "cells_in_the_ending": 1, "outer_planes_before_relaxing": "InP, InP at 2.1 Å", "on_the_relaxed_bare_face": "each element's outermost atom lies at a depth of 0.0 Å for P and 0.7 Å for In", "note": "The lattice lengths are the unstrained crystal's, and the bare levels the strained film's.", "hse06_gap_eV": 1.38, "r2scan_rvv10_gap_without_spin_orbit_coupling_eV": 1.06, "spin_orbit_coupling_included": true, "bare_ionisation_energy_eV": 5.49, "bare_electron_affinity_eV": 4.11}, "fit": "1 cell of InP(110) on 1 of KTaO₃(110), with [1-10] along [001], in 22.4 Å² and 57 atoms; the film is strained by −4.3% and −4.3% in the plane and +3.6% along its normal", "values": {"valence_offset_eV": 3.37, "conduction_offset_eV": 1.32, "work_of_separation_J_per_m2": 0.93, "shortest_distance_across_A": 2.25, "interface_dipole_eV": 1.25, "alignment": "staggered (type II), with the lower conduction edge in KTaO₃ and the higher valence edge in InP"}, "standard_errors": {"valence_offset_eV": 0.2, "conduction_offset_eV": 0.2, "interface_dipole_eV": 0.2}, "definitions": {"valence_offset_eV": "The film's valence edge less the substrate's.", "conduction_offset_eV": "The film's conduction edge less the substrate's.", "work_of_separation_J_per_m2": "The energy to part the interface into two relaxed slabs, with the film still strained.", "shortest_distance_across_A": "The shortest distance between an atom of the substrate and one of the film.", "interface_dipole_eV": "How far joining raises the film's levels against the substrate's, from where a common vacuum level puts them.", "standard_errors": "Rough allowances for tied endings, a field in a slab, charge in r²SCAN's bands or a semimetal's gap on the k-mesh. They aren't statistical, and leave out the method's own error."}, "search": ["the learned potential PET-MAD, with D3's dispersion, relaxed 32 placings, and has a work of separation of 1.04 J/m² for this one", "KTaO₃ ends, before relaxing and in one cell of its face, in O, KTaO at 1.4 Å, O₂ at 2.8 Å (the cut goes through a plane of O₂, and leaves it partly filled, with O)", "InP ends, before relaxing and in one cell of its face, in InP, InP at 2.1 Å"], "other_endings": [], "bonding": "shortest distance across 2.25 Å (In–O, the film's atom first); contacts within 1.17 times their covalent radii and 0.7 Å of both atoms' shortest: In–O 4.5 per nm² at 2.25 Å, P–K 4.5 per nm² at 3.10 Å", "structure": {"cell_A": [[3.982, 0.0, 0.0], [0.0, 5.631, 0.0], [0.0, 0.0, 57.6]], "symbols": "O K Ta O O O K Ta O O O K Ta O O O K Ta O O O K Ta O O O K Ta O O O K Ta O O In P In P In P In P In P In P In P In P In P In P In P", "substrate_atoms": 35, "positions_from_the_learned_potential_A": [[1.99, 3.97, 7.17], [3.98, 5.55, 7.93], [1.98, 2.9, 8.6], [3.98, 2.58, 8.52], [1.99, 1.14, 9.72], [1.99, 4.09, 10.0], [3.98, 2.82, 11.34], [1.99, 0.05, 11.29], [3.98, 5.62, 11.33], [1.99, 4.22, 12.7], [1.99, 1.41, 12.7], [0.0, 0.0, 14.11], [1.99, 2.82, 14.11], [0.0, 2.82, 14.11], [1.99, 1.41, 15.52], [1.99, 4.22, 15.52], [0.0, 2.82, 16.93], [1.99, 0.0, 16.93], [0.0, 0.0, 16.93], [1.99, 4.22, 18.34], [1.99, 1.41, 18.34], [0.0, 0.0, 19.74], [1.99, 2.82, 19.74], [0.0, 2.82, 19.74], [1.99, 1.4, 21.22], [1.99, 4.19, 21.18], [3.98, 2.79, 22.52], [1.97, 0.01, 22.56], [0.0, 5.58, 22.57], [1.99, 4.08, 23.93], [1.99, 1.11, 24.17], [0.01, 5.45, 25.81], [1.99, 2.8, 25.24], [0.0, 2.59, 25.27], [2.0, 3.77, 26.82], [2.01, 2.65, 49.75], [0.03, 1.36, 50.43], [0.03, 0.25, 48.11], [2.02, 4.38, 47.97], [2.02, 3.04, 45.83], [0.03, 1.54, 45.89], [0.03, 0.25, 43.71], [2.02, 4.39, 43.71], [2.02, 3.07, 41.55], [0.03, 1.57, 41.56], [0.03, 0.25, 39.4], [2.02, 4.39, 39.4], [2.02, 3.07, 37.24], [0.03, 1.57, 37.24], [0.03, 0.25, 35.09], [2.02, 4.39, 35.09], [2.02, 3.07, 32.92], [0.03, 1.56, 32.95], [0.02, 0.29, 30.73], [2.02, 4.41, 30.81], [2.02, 2.88, 28.82], [0.03, 1.42, 28.52]], "relaxed_positions_A": [[1.99, 3.97, 7.17], [3.98, 5.55, 7.93], [1.98, 2.9, 8.6], [3.98, 2.58, 8.52], [1.99, 1.14, 9.72], [1.99, 4.09, 10.0], [3.98, 2.82, 11.34], [1.99, 0.05, 11.29], [3.98, 5.62, 11.33], [1.99, 4.22, 12.7], [1.99, 1.41, 12.7], [0.0, 0.0, 14.11], [1.99, 2.82, 14.11], [0.0, 2.82, 14.11], [1.99, 1.41, 15.52], [1.99, 4.22, 15.52], [0.0, 2.82, 16.93], [1.99, 0.0, 16.93], [0.0, 0.0, 16.93], [1.99, 4.22, 18.34], [1.99, 1.41, 18.34], [0.0, 0.0, 19.74], [1.99, 2.82, 19.74], [0.0, 2.82, 19.74], [1.99, 1.4, 21.2], [1.99, 4.19, 21.15], [3.98, 2.79, 22.51], [1.99, 0.01, 22.56], [0.0, 5.58, 22.54], [1.99, 4.07, 23.88], [1.99, 1.11, 24.14], [-0.0, 5.46, 25.79], [1.98, 2.82, 25.24], [0.0, 2.6, 25.23], [2.0, 3.82, 26.77], [2.02, 2.67, 49.74], [0.03, 1.38, 50.42], [0.03, 0.27, 48.09], [2.02, 4.4, 47.96], [2.02, 3.06, 45.81], [0.03, 1.56, 45.88], [0.03, 0.27, 43.7], [2.02, 4.41, 43.7], [2.02, 3.09, 41.54], [0.03, 1.59, 41.54], [0.03, 0.27, 39.38], [2.02, 4.41, 39.38], [2.02, 3.09, 37.23], [0.03, 1.59, 37.23], [0.03, 0.27, 35.07], [2.02, 4.41, 35.07], [2.02, 3.08, 32.92], [0.03, 1.57, 32.91], [0.03, 0.31, 30.69], [2.02, 4.43, 30.79], [2.02, 2.89, 28.82], [0.03, 1.43, 28.44]], "largest_force_eV_per_A": 0.024}, "notes_on_the_results": {"warnings": ["KTaO₃'s bare levels, and so the dipole, are those of its partly filled plane, and may be far from a real surface's. So may the line-up, where the crystals hardly bond.", "In r²SCAN's narrower gaps the two crystals' bands overlap, so charge that passes between them may make the offsets too small."]}, "run_times": ["structure search with the learned potential PET-MAD and D3 (57 atoms): 224 s on 16 vCPUs (AMD EPYC).", "r²SCAN+rVV10 potentials and edges of a bulk crystal in our DFT code, 2 runs (2 to 5 atoms): 4 to 13 s each on 16 vCPUs (AMD EPYC, Intel Xeon).", "HSE06 band edges of a bulk crystal in our DFT code, 2 runs (2 to 5 atoms): 6 to 19 s each on 16 vCPUs (AMD EPYC, Intel Xeon).", "r²SCAN+rVV10 relaxation of a slab in our DFT code, 3 runs (22 to 57 atoms): 45 to 132 s each on 16 vCPUs (AMD EPYC).", "r²SCAN+rVV10 single point of a slab in our DFT code, 3 runs (22 to 57 atoms): 9 to 66 s each on 16 vCPUs (AMD EPYC)."]}